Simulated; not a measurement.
{"property": "nucleation of a metal on a surface: a small cluster, flat against heaped", "metal": "Ru", "atoms": 3, "substrate": "bare β-Mo₂N(001)", "series": ["Ru clusters on bare β-Mo₂N(001), by the number of atoms", "Clusters of 3 atoms on bare β-Mo₂N(001), by the metal", "Clusters of 3 Ru atoms, by the substrate"], "slab": "The slab was cut from the bulk crystal, with 4 atomic layers. The lowest 2 are held at the bulk's places. Its cell has 96 atoms. In r²SCAN+rVV10 this slab is slightly lower with weak magnetic moments, which may be an artefact of the functional.", "method": "Plane-wave PAW DFT, with a dipole correction, a 3×3 k-mesh and 0.15 eV of Gaussian smearing, from which the energies are extrapolated to none. PBEsol (cutoff 510 eV) chose the structures. r²SCAN+rVV10 (510 eV) and RPBE (510 eV) relaxed those again wherever they give a value, with no wider search. All are on r²SCAN+rVV10's lattice. In the DFT code each final energy had a search for lower electronic states with collinear spins, which doesn't try every magnetic order. There is no spin–orbit, zero-point or thermal term, and no vibrations were calculated. The free atom is in each method's lowest state, which needn't be the real atom's.", "search": "The learned potentials PET-MAD-S v1.6.0 and PET-OMat-S v1.0.0 (with D3) and a third one relaxed 390 random, grown and altered starts, and any that split or came within 4.3 Å of its periodic image was dropped. PBEsol at 450 eV on a 2×2 k-mesh shifted off Γ began to relax 18 of their low structures, and went on with 7, of which 3 had the full settings. A potential also chose some of the relaxations' steps, but every structure here ends on DFT's own forces (at most 0.06 eV/Å, or 0.08 in the other relaxed methods).", "definitions": "A cluster is heaped if an atom sits on top of others, or stands over 1.2 Å above one and clearly further from the slab, so an upright one counts. Any other is called flat, and can be tilted, puckered or even three-dimensional. Either may be a saddle. One under which a bond of the slab has parted counts apart, as reacted. Reactions, alloying and defects weren't searched for. But for their difference, the energies are of the lower of flat and heaped, and a positive binding is a gain.", "known_errors": "This method missed our own marks against measurements. In r²SCAN+rVV10, dimers' binding on metals had a median error of 47% (0.09 eV; always guessing the measured median gives 34%), too strong in 6 of 14, with the right sign in 10 of 11 changes over 0.1 eV. Lone atoms' binding, nearly all on metals, had a median error of 26% (0.53 eV; always guessing the measured median gives 15%), too strong in 21 of 26, with the right sign in 48 of 62 changes over 0.1 eV. Whether the flat cluster of six is the lower gave the observed wetting in 50 of 59 pairs, and wrongly said 'wets' in 9 and 'does not wet' in 0, while guessing that metals alone are wetted gets 50. No nitride, silica or passivated face was among these. A search of twice the effort from another seed, on 25 random pairs of this sort, ended over 0.1 eV lower for 8 of 129 structures and as much higher for 1 (by at most 1.2 eV, or 11% of that one's binding against free atoms). It found 6 forms that the first hadn't, and missed 3. With a denser mesh (and a metal one layer thicker) or a wider sheet, the binding per atom of 12 clusters of four against free atoms moved by at most 0.09 eV (2%). Heaped less flat moved by at most 0.11 eV (10% of its mean size), but for one case whose new search missed the lowest heap, by 2.0 eV.", "doubts": ["Some of these results are doubtful; see the notes after them."], "energies_eV": {"heaped less flat, for the whole cluster (positive if flat is lower)": {"PBEsol": 1.86, "r²SCAN+rVV10": 1.55, "RPBE": 1.3}, "binding per atom, against lone adatoms": {"PBEsol": 0.24, "r²SCAN+rVV10": 0.15, "RPBE": 0.07}, "binding of the last atom, against a lone adatom": {"PBEsol": 0.71, "r²SCAN+rVV10": 0.61, "RPBE": 0.46}, "energy per atom over the bulk metal": {"PBEsol": 1.46, "r²SCAN+rVV10": 1.47, "RPBE": 1.41}, "binding per atom, against free atoms": {"PBEsol": 6.31, "r²SCAN+rVV10": 5.2, "RPBE": 4.57}}, "agreement_on_the_sign": {"heaped less flat, for the whole cluster (positive if flat is lower)": "all 3 methods agree", "binding per atom, against lone adatoms": "all 3 methods agree"}, "changes_of_form": ["Of the heaped structures that PBEsol followed, 4 became flat. So the one that is given may be barely stable, or a saddle."], "reacted_over_the_lowest_intact_in_PBEsol_eV": -1.22, "structures_in_PBEsol": {"surface_cell_ang": [[12.01, 0.0], [0.0, 12.01]], "flat": {"shape": "planar", "raised_atoms": 0, "distances_between_neighbours_ang": [2.55, 2.56], "each_atom's_nearest_in_the_slab_ang": ["Mo 2.47, Mo 2.57, Mo 2.63, Mo 2.65", "N 1.92", "Mo 2.44, Mo 2.49, Mo 2.57, Mo 2.61"], "heights_over_the_clean_slab's_highest_atom_but_H_ang": [1.35, 1.52, 0.91], "largest_move_of_a_slab_atom_but_H_ang": 0.47, "bader_charge_e": -1.07, "atoms'_Hirshfeld_moments_muB": [0.0, 0.0, 0.0], "moment_of_the_cell_muB": 0.0, "work_function_eV": 4.14, "binding_within_the_cluster_lifted_off_and_frozen_eV": 6.1, "binding_of_that_frozen_cluster_to_the_slab_eV": 12.82, "distance_to_its_periodic_image_ang": 9.4, "atoms_from_its_middle_ang": ["Ru -0.99 1.85 0.09", "Ru -0.73 -0.67 0.26", "Ru 1.72 -1.18 -0.35"], "nearest_slab_atoms_ang": ["N -1.09 -1.61 -1.38", "Mo 0.56 0.68 -1.43", "Mo 0.45 -2.94 -1.59", "Mo -2.51 3.15 -1.52", "Mo 3.52 0.20 -1.54", "Mo 3.44 -2.75 -1.53", "Mo 0.46 3.31 -1.55", "Mo -2.44 0.30 -1.49", "Mo 1.99 -1.30 -3.26", "N -1.07 4.79 -1.29", "N 2.14 1.91 -1.29", "N 2.05 -4.38 -1.29", "N -4.07 1.71 -1.30"]}, "heaped": {"shape": "planar", "raised_atoms": 1, "distances_between_neighbours_ang": [2.29, 2.38, 2.56], "each_atom's_nearest_in_the_slab_ang": ["N 1.98", "Mo 2.50, Mo 2.52, Mo 2.56, Mo 2.66", "Mo 3.80"], "heights_over_the_clean_slab's_highest_atom_but_H_ang": [1.46, 1.09, 3.19], "largest_move_of_a_slab_atom_but_H_ang": 0.43, "bader_charge_e": -0.59, "atoms'_Hirshfeld_moments_muB": [0.0, 0.1, 1.4], "moment_of_the_cell_muB": 1.4, "work_function_eV": 4.02, "binding_within_the_cluster_lifted_off_and_frozen_eV": 8.69, "binding_of_that_frozen_cluster_to_the_slab_eV": 8.36, "distance_to_its_periodic_image_ang": 9.5, "atoms_from_its_middle_ang": ["Ru 0.24 1.37 -0.45", "Ru -0.26 -1.12 -0.82", "Ru 0.02 -0.26 1.28"], "nearest_slab_atoms_ang": ["N -0.50 2.28 -2.04", "Mo 1.48 0.38 -2.17", "Mo -1.77 -2.55 -2.20", "Mo 1.22 -2.64 -2.17", "Mo -1.81 0.45 -2.12", "Mo 1.27 3.49 -2.16", "Mo -0.24 -1.03 -3.93", "N -0.25 -4.14 -1.96", "N -3.33 -1.05 -1.95", "N 2.87 -1.12 -2.00"]}, "reacted": {"shape": "planar", "distances_between_neighbours_ang": [2.6, 2.83], "each_atom's_nearest_in_the_slab_ang": ["Mo 2.40, Mo 2.60, Mo 2.64, Mo 2.68", "N 1.98", "Mo 2.40, Mo 2.51, Mo 2.59, Mo 2.60"], "heights_over_the_clean_slab's_highest_atom_but_H_ang": [1.17, 0.84, 0.93], "slab_bonds_parted": {"Mo–N": 3}, "largest_move_of_a_slab_atom_but_H_ang": 1.99, "bader_charge_e": -1.29, "atoms'_Hirshfeld_moments_muB": [0.0, 0.0, 0.0], "moment_of_the_cell_muB": 0.0, "work_function_eV": 4.11, "distance_to_its_periodic_image_ang": 9.2, "atoms_from_its_middle_ang": ["Ru -1.80 0.91 0.19", "Ru 0.78 0.95 -0.14", "Ru 1.02 -1.87 -0.05"], "nearest_slab_atoms_ang": ["N 2.75 0.99 0.06", "Mo -0.51 2.58 -1.33", "Mo -0.77 -0.75 -1.20", "Mo 2.82 -0.51 -1.15", "Mo 2.53 -3.58 -1.27", "Mo -0.46 -3.63 -1.26", "Mo -3.41 2.41 -1.26", "Mo -3.48 -0.57 -1.28", "Mo 2.75 2.49 -1.21", "Mo 1.05 0.91 -2.96", "Mo 1.07 -2.11 -3.02", "Mo -1.96 0.96 -3.08", "N -2.13 -2.25 -1.01", "N 4.17 -2.14 -1.04", "N -2.02 4.04 -1.01", "N -4.98 0.97 -1.00"]}}, "lone_adatom": {"binding_against_the_free_atom_eV": {"PBEsol": 6.06, "r²SCAN+rVV10": 5.05, "RPBE": 4.5}, "in_PBEsol": {"each_atom's_nearest_in_the_slab_ang": ["Mo 2.39, Mo 2.57, Mo 2.57"], "heights_over_the_clean_slab's_highest_atom_but_H_ang": [1.29], "largest_move_of_a_slab_atom_but_H_ang": 0.14, "bader_charge_e": -0.5, "atoms'_Hirshfeld_moments_muB": [0.0], "moment_of_the_cell_muB": 0.0, "work_function_eV": 3.84}}, "free_atom's_unpaired_electrons": {"PBEsol": 4.0, "r²SCAN+rVV10": 4.0, "RPBE": 4.0}, "bulk_metal_cohesive_energy_eV": {"PBEsol": 7.77, "r²SCAN+rVV10": 6.67, "RPBE": 5.98}, "clean_slab_in_PBEsol": {"work_function_eV": 3.91}, "other_runs": "Those of the lone adatom, the clean slab and the other references are in this pair's record of two atoms, and each smaller cluster's in its own.", "notes_on_the_results": {"doubts": ["With 1, 2 and 3 Ru a reacted structure lies lower in PBEsol, so the intact ones that the energies use are only metastable.", "The clean slab is magnetic in r²SCAN+rVV10, which may be an artefact, and the energies there include whatever of that magnetism the metal quenches."]}, "run_times": ["relaxations with a learned potential, and not DFT, 3 runs (99 atoms): 2 to 22 s each on one shared H100.", "search for a cluster's structures on the learned potential PET-MAD-S v1.6.0 (99 atoms): 645 s on 8 vCPUs (AMD EPYC).", "search for a cluster's structures on the learned potential PET-OMat-S v1.0.0 (99 atoms): 999 s on 8 vCPUs (AMD EPYC).", "PBEsol points of a first look at a cluster, in the DFT code, 5 runs (99 atoms): 98 to 292 s each on 16 vCPUs (AMD EPYC, Intel Xeon).", "PBEsol points of a first look at a cluster (first steps chosen on PET-MAD-S v1.6.0, corrected to them), in the DFT code, 8 runs (99 atoms): 124 to 292 s each on 16 vCPUs (AMD EPYC, Intel Xeon).", "PBEsol points of a first look at a cluster (first steps chosen on PET-OMat-S v1.0.0, corrected to them), in the DFT code, 5 runs (99 atoms): 130 to 263 s each on 16 vCPUs (AMD EPYC, Intel Xeon).", "PBEsol points that relax a cluster (first steps chosen on PET-MAD-S v1.6.0, corrected to them), in the DFT code, 2 runs (99 atoms): 311 to 456 s each on 8 vCPUs (Intel Xeon).", "PBEsol points that relax a cluster (first steps chosen on PET-MAD-S v1.6.0, corrected to them), in the DFT code, 4 runs (99 atoms): 251 to 1,299 s each on 16 vCPUs (AMD EPYC).", "PBEsol points that relax a cluster (first steps chosen on PET-OMat-S v1.0.0, corrected to them), in the DFT code (99 atoms): 259 s on 8 vCPUs (Intel Xeon).", "PBEsol points that relax a cluster, with the search for lower states (first steps chosen on PET-OMat-S v1.0.0, corrected to them), in the DFT code (99 atoms): 403 s on 32 vCPUs (Intel Xeon).", "PBEsol points that relax a cluster, with the search for lower states (first steps chosen on PET-MAD-S v1.6.0, corrected to them), in the DFT code, 2 runs (99 atoms): 358 to 595 s each on 32 vCPUs (AMD EPYC, Intel Xeon).", "r²SCAN+rVV10 points that relax a cluster, with the search for lower states (first steps chosen on PET-OMat-S v1.0.0, corrected to them), in the DFT code (99 atoms): 831 s on 32 vCPUs (AMD EPYC).", "RPBE points that relax a cluster, with the search for lower states (first steps chosen on PET-OMat-S v1.0.0, corrected to them), in the DFT code (99 atoms): 658 s on 32 vCPUs (Intel Xeon).", "PBEsol single points of a cluster lifted off its slab, with the search for lower states, in the DFT code, 2 runs (3 atoms): 54 to 80 s each on 8 vCPUs (AMD EPYC, Intel Xeon).", "r²SCAN+rVV10 points that relax a cluster, with the search for lower states (first steps chosen on PET-MAD-S v1.6.0, corrected to them), in the DFT code (99 atoms): 1,212 s on 32 vCPUs (AMD EPYC).", "RPBE points that relax a cluster, with the search for lower states (first steps chosen on PET-MAD-S v1.6.0, corrected to them), in the DFT code (99 atoms): 691 s on 32 vCPUs (AMD EPYC)."]}